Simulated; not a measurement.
{"material": "Fm-3m Rh(111) on P6₃/mmc BaAgSb(0001)", "family": "metals on semiconductors and insulators", "design": {"substrate": "BaAgSb", "film": "Rh", "fit": 1}, "method": "One abrupt interface between two stoichiometric slabs in vacuum, at 0 K, with the film strained to the substrate. Indices are on the axes of each space group's standard setting. Each crystal was relaxed beforehand in r²SCAN+rVV10 in VASP. The learned potential PET-MAD ranked its faces and endings, and with D3 chose the arrangement, and but for magnetic metals and some other magnets set the film's thinning and inner displacements and each slab's far face, which DFT holds as they are. r²SCAN+rVV10 in our DFT code (PAW, 480 eV, dipole correction) relaxed up to 6 Å on each side of the interface, and the same atoms of each slab alone, for up to three pairs of endings. The values are those of the pair with the highest work of separation less the cost of its two cuts, which is the potential's less what the bare slabs gain in DFT. Band edges are those of the unstrained bulk crystals in HSE06, plus any spin–orbit shift from r²SCAN in VASP, lined up by the atoms' potentials in each slab's middle, and followed to the interface along any field there.", "check_against_measurements": {"summary": "The barriers were compared with published measurements on 249 pairs, whatever face was measured and with a pair's two barriers related by its measured gap, and were 0.45 eV off for electrons and 0.53 for holes (root mean square), with the largest misses on wide gaps. Their differences between two substrates under one metal beat predicting none, though for electrons only narrowly without the gaps of over 5 eV, but those between two metals on one substrate didn't: they were 0.44 eV off against 0.38, though 70% of those measured at 0.2 eV or more had the right sign. The works were compared with those of 62 pairs, mostly from liquid drops on ceramics or glass and then raised by 28% (the median by which the solid metals' calculated surface energies exceed their liquids' measured surface tensions), and were 0.76 J/m² too high on average, most of all on nitrides, SiC and diamond, and their differences were worse than predicting none (1.04 against 0.54 J/m²). The dipole is unchecked. Where two metals' barriers were calculated to differ by 0.65 eV or more, the measured difference was typically a third of that, so a ranking of metals is the calculation's, and may not hold in real contacts. The 25 electron barriers that were calculated at 0.6 eV or less, with 1.5 eV or more for holes, were 0.5 eV too low on average. About a fifth of the library was added after this comparison: most of its magnets, ordered alloys and semimetals, every crystal of over 24 atoms, and those with Pr, Nd or a noble gas. Eleven electron barriers with those metals, seven of them Cr's, were then 0.77 eV off, or 0.43 without Cr on BN, which was 2.2 eV too low. Three more were stopped unfinished.", "properties": {"electron barrier": {"bar": "missed, with an error in a change of substrate of 0.63 eV, against a bar of 0.40 and 1.31 for predicting no change", "least_change_taken_as_resolved": "0.65 eV"}, "hole barrier": {"bar": "missed, with an error in a change of substrate of 0.80 eV, against a bar of 0.40 and 1.71 for predicting no change", "least_change_taken_as_resolved": "0.8 eV"}}, "failed": {"a barrier's change between two metals on one substrate": "an error of 0.44 eV, against a bar of 0.40 and 0.38 for predicting no change", "work of separation": "an error in a change of 1.04 J/m², against a bar of 0.45 and 0.54 for predicting no change"}}, "known_limit": "Against measurements of liquid metals on crystals with a gap, this method's works of separation did worse than predicting no change. They are those of ideal, clean faces, and can be many times the measured ones, above all on diamond, SiC and nitrides.", "warnings": ["Nothing tests how far the two crystals would react in time, or whether this interface could be grown. Other faces, endings or oxygen contents can give very different values."], "caution": "Some of these results are doubtful; see the notes after them.", "substrate": {"formula": "BaAgSb", "space_group": "P6_3/mmc", "lattice_lengths_A": [4.844, 4.844, 9.208], "face": "(0001)", "cells_in_the_ending": 2, "outer_planes_before_relaxing": "Ba, Ag₂Sb₂ at 2.3 Å", "on_the_relaxed_bare_face": "each element's outermost atom lies at a depth of 0.0 Å for Ba, 1.7 Å for Sb and 1.8 Å for Ag", "hse06_gap_eV": 0.35, "r2scan_rvv10_gap_without_spin_orbit_coupling_eV": 0.26, "spin_orbit_coupling_included": true, "bare_ionisation_energy_eV": 1.1, "bare_electron_affinity_eV": 0.75}, "film": {"formula": "Rh", "space_group": "Fm-3m", "lattice_lengths_A": [3.795, 3.795, 3.795], "face": "(111)", "cells_in_the_ending": 1, "outer_planes_before_relaxing": "Rh, Rh at 2.2 Å", "note": "The lattice lengths are the unstrained crystal's, and the bare levels the strained film's.", "bare_work_function_eV": 5.22}, "fit": "13 cells of Rh(111) on 4 of BaAgSb(0001), with [13-4] along [11-20], in 81.3 Å² and 138 atoms; the film is strained by +0.1% and +0.1% in the plane and +0.1% along its normal", "values": {"electron_barrier_eV": 0.85, "hole_barrier_eV": -0.5, "work_of_separation_J_per_m2": 1.0, "shortest_distance_across_A": 2.89, "interface_dipole_eV": 3.62}, "standard_errors": {"electron_barrier_eV": 0.5, "hole_barrier_eV": 0.5, "interface_dipole_eV": 0.5}, "definitions": {"electron_barrier_eV": "The substrate's conduction edge less the Fermi level.", "hole_barrier_eV": "The Fermi level less the substrate's valence edge.", "work_of_separation_J_per_m2": "The energy to part the interface into two relaxed slabs, with the film still strained.", "shortest_distance_across_A": "The shortest distance between an atom of the substrate and one of the film.", "interface_dipole_eV": "How far joining raises the film's levels against the substrate's, from where a common vacuum level puts them.", "standard_errors": "Rough allowances for tied endings, a field in a slab, charge in r²SCAN's bands or a semimetal's gap on the k-mesh. They aren't statistical, and leave out the method's own error."}, "search": ["the learned potential PET-MAD, with D3's dispersion, relaxed 32 placings, and has a work of separation of 1.04 J/m² for this one", "BaAgSb(0001) is made neutral by a partly filled outer plane, and ends, before relaxing and in 2 cells of its face, in Ba, Ag₂Sb₂ at 2.3 Å"], "other_endings": [], "bonding": "shortest distance across 2.89 Å (Rh–Ba, the film's atom first); contacts within 1.17 times their covalent radii and 0.7 Å of both atoms' shortest: Rh–Ba 4.9 per nm² at 2.89–3.43 Å", "structure": {"cell_A": [[-9.688, 0.0, 0.0], [4.844, -8.39, 0.0], [0.0, 0.0, 50.4]], "symbols": "Ba Ag Sb Ag Sb Ba Ba Ag Sb Ag Sb Ba Ba Ag Sb Ag Sb Ba Ba Ag Sb Ag Sb Ba Ba Ag Sb Ag Sb Ba Ba Ag Sb Ag Sb Ba Ba Ag Sb Ag Sb Ba Ba Ag Sb Ag Sb Ba Ba Ag Sb Ag Sb Ba Ba Ag Sb Ag Sb Ba Rh Rh Rh Rh Rh Rh Rh Rh Rh Rh Rh Rh Rh Rh Rh Rh Rh Rh Rh Rh Rh Rh Rh Rh Rh Rh Rh Rh Rh Rh Rh Rh Rh Rh Rh Rh Rh Rh Rh Rh Rh Rh Rh Rh Rh Rh Rh Rh Rh Rh Rh Rh Rh Rh Rh Rh Rh Rh Rh Rh Rh Rh Rh Rh Rh Rh Rh Rh Rh Rh Rh Rh Rh Rh Rh Rh Rh Rh", "substrate_atoms": 60, "positions_from_the_learned_potential_A": [[2.3, -4.26, 7.19], [-0.05, -2.82, 9.26], [-2.41, -1.39, 9.22], [-2.36, -6.95, 9.02], [-4.84, -5.59, 8.98], [-7.24, -4.18, 11.44], [-2.45, -4.21, 11.38], [-2.42, -1.4, 13.72], [-0.0, -2.8, 13.72], [-4.84, -5.59, 13.72], [-2.42, -6.99, 13.72], [2.42, -4.2, 16.03], [-2.42, -4.2, 16.03], [-0.0, -2.8, 18.33], [-2.42, -1.4, 18.33], [-2.42, -6.99, 18.33], [-4.84, -5.59, 18.33], [2.42, -4.2, 20.63], [-2.42, -4.2, 20.63], [-2.42, -1.4, 22.93], [-0.0, -2.8, 22.93], [-4.84, -5.59, 22.93], [-2.42, -6.99, 22.93], [2.4, -4.21, 25.34], [-2.4, -4.18, 25.29], [0.04, -2.77, 27.65], [-2.42, -1.4, 27.53], [-2.46, -7.01, 27.52], [-4.85, -5.59, 27.48], [-2.44, -4.22, 29.69], [-0.12, -0.07, 7.19], [2.38, -7.02, 9.26], [0.01, -5.59, 9.22], [-4.78, -2.76, 9.02], [-7.26, -1.4, 8.98], [-4.82, -8.38, 11.44], [-4.87, -0.01, 11.38], [-0.0, -5.59, 13.72], [2.42, -6.99, 13.72], [-7.27, -1.4, 13.72], [-4.84, -2.8, 13.72], [0.0, 0.0, 16.03], [-4.84, 0.0, 16.03], [2.42, -6.99, 18.33], [-0.0, -5.59, 18.33], [-4.84, -2.8, 18.33], [-7.27, -1.4, 18.33], [0.0, 0.0, 20.63], [-4.84, 0.0, 20.63], [-0.0, -5.59, 22.93], [2.42, -6.99, 22.93], [-7.27, -1.4, 22.93], [-4.84, -2.8, 22.93], [-0.03, -0.01, 25.34], [0.02, -8.38, 25.29], [2.46, -6.97, 27.68], [0.0, -5.59, 27.52], [-4.88, -2.82, 27.52], [-7.27, -1.4, 27.44], [-4.91, -0.02, 29.7], [-6.09, -3.46, 43.21], [-6.46, -1.95, 41.07], [-7.58, -3.03, 38.91], [-6.09, -3.46, 36.71], [-6.46, -1.95, 34.53], [-7.58, -3.03, 32.38], [-4.22, -5.39, 43.21], [-4.6, -3.89, 41.07], [-5.71, -4.96, 38.91], [-4.23, -5.4, 36.71], [-4.61, -3.89, 34.56], [-5.71, -4.96, 32.38], [-3.48, -2.81, 43.21], [-3.85, -1.31, 41.07], [-4.97, -2.38, 38.91], [-3.48, -2.82, 36.72], [-3.85, -1.33, 34.55], [-4.97, -2.39, 32.39], [-2.36, -7.33, 43.21], [-2.73, -5.83, 41.07], [-3.85, -6.9, 38.91], [-2.36, -7.33, 36.72], [-2.73, -5.84, 34.55], [-3.84, -6.91, 32.37], [-1.61, -4.75, 43.21], [-1.99, -3.24, 41.07], [-3.11, -4.32, 38.91], [-1.61, -4.75, 36.71], [-1.98, -3.24, 34.55], [-3.13, -4.33, 32.48], [-0.87, -2.17, 43.21], [-1.24, -0.66, 41.07], [-2.36, -1.73, 38.91], [-0.87, -2.16, 36.71], [-1.24, -0.66, 34.53], [-2.36, -1.74, 32.38], [-5.34, -0.88, 43.21], [-0.87, -7.76, 41.07], [-6.83, -0.44, 38.91], [-5.34, -0.88, 36.71], [-0.88, -7.76, 34.56], [-6.85, -0.45, 32.41], [0.25, -6.68, 43.21], [-0.13, -5.18, 41.07], [-1.24, -6.25, 38.91], [0.25, -6.68, 36.71], [-0.12, -5.18, 34.53], [-1.25, -6.26, 32.39], [0.99, -4.1, 43.21], [0.62, -2.6, 41.07], [-0.5, -3.67, 38.91], [0.99, -4.1, 36.7], [0.63, -2.59, 34.54], [-0.48, -3.67, 32.41], [-7.95, -1.52, 43.21], [-8.32, -0.02, 41.07], [0.25, -1.09, 38.91], [-7.95, -1.52, 36.71], [-8.33, -0.02, 34.54], [0.25, -1.09, 32.39], [-2.73, -0.23, 43.21], [1.74, -7.12, 41.07], [0.62, -8.19, 38.91], [-2.73, -0.23, 36.71], [1.75, -7.1, 34.55], [0.64, -8.19, 32.48], [2.86, -6.04, 43.21], [2.48, -4.54, 41.07], [1.37, -5.61, 38.91], [2.86, -6.04, 36.71], [2.48, -4.53, 34.52], [1.36, -5.61, 32.38], [-4.97, -7.98, 43.21], [-5.34, -6.47, 41.07], [3.23, -7.54, 38.91], [-4.97, -7.97, 36.7], [-5.34, -6.47, 34.52], [3.23, -7.55, 32.38]], "relaxed_positions_A": [[2.3, -4.26, 7.19], [-0.05, -2.82, 9.26], [-2.41, -1.39, 9.22], [-2.36, -6.95, 9.02], [-4.84, -5.59, 8.98], [-7.24, -4.18, 11.44], [-2.45, -4.21, 11.38], [-2.42, -1.4, 13.72], [0.0, -2.8, 13.72], [-4.84, -5.59, 13.72], [-2.42, -6.99, 13.72], [2.42, -4.2, 16.03], [-2.42, -4.2, 16.03], [0.0, -2.8, 18.33], [-2.42, -1.4, 18.33], [-2.42, -6.99, 18.33], [-4.84, -5.59, 18.33], [2.42, -4.2, 20.63], [-2.42, -4.2, 20.63], [-2.42, -1.4, 22.93], [0.0, -2.8, 22.93], [-4.84, -5.59, 22.93], [-2.42, -6.99, 22.93], [2.41, -4.21, 25.31], [-2.4, -4.19, 25.26], [0.02, -2.75, 27.66], [-2.4, -1.39, 27.53], [-2.47, -7.01, 27.51], [-4.84, -5.6, 27.51], [-2.44, -4.22, 29.68], [-0.12, -0.07, 7.19], [2.38, -7.02, 9.26], [0.01, -5.59, 9.22], [-4.78, -2.76, 9.02], [-7.26, -1.4, 8.98], [-4.82, -8.38, 11.44], [-4.87, -0.01, 11.38], [0.0, -5.59, 13.72], [2.42, -6.99, 13.72], [-7.27, -1.4, 13.72], [-4.84, -2.8, 13.72], [0.0, 0.0, 16.03], [-4.84, 0.0, 16.03], [2.42, -6.99, 18.33], [0.0, -5.59, 18.33], [-4.84, -2.8, 18.33], [-7.27, -1.4, 18.33], [0.0, 0.0, 20.63], [-4.84, 0.0, 20.63], [0.0, -5.59, 22.93], [2.42, -6.99, 22.93], [-7.27, -1.4, 22.93], [-4.84, -2.8, 22.93], [-0.01, -0.01, 25.31], [0.02, -8.39, 25.26], [2.44, -6.95, 27.67], [0.02, -5.59, 27.52], [-4.89, -2.82, 27.51], [-7.26, -1.41, 27.48], [-4.9, -0.04, 29.68], [-6.09, -3.46, 43.25], [-6.46, -1.96, 41.11], [-7.58, -3.03, 38.95], [-6.1, -3.46, 36.75], [-6.46, -1.95, 34.57], [-7.56, -3.03, 32.41], [-4.22, -5.4, 43.25], [-4.6, -3.89, 41.11], [-5.71, -4.96, 38.95], [-4.24, -5.4, 36.75], [-4.61, -3.89, 34.6], [-5.7, -4.97, 32.41], [-3.48, -2.82, 43.25], [-3.85, -1.31, 41.11], [-4.97, -2.38, 38.95], [-3.49, -2.82, 36.76], [-3.85, -1.32, 34.59], [-4.96, -2.39, 32.42], [-2.36, -7.33, 43.25], [-2.73, -5.83, 41.11], [-3.85, -6.9, 38.95], [-2.38, -7.33, 36.76], [-2.73, -5.84, 34.59], [-3.83, -6.9, 32.41], [-1.61, -4.75, 43.25], [-1.99, -3.25, 41.11], [-3.11, -4.32, 38.95], [-1.63, -4.75, 36.75], [-1.98, -3.24, 34.59], [-3.11, -4.32, 32.48], [-0.87, -2.17, 43.25], [-1.24, -0.67, 41.11], [-2.36, -1.74, 38.95], [-0.88, -2.16, 36.75], [-1.24, -0.66, 34.57], [-2.35, -1.73, 32.42], [-5.34, -0.88, 43.25], [-0.87, -7.77, 41.11], [-6.83, -0.45, 38.95], [-5.35, -0.88, 36.75], [-0.88, -7.77, 34.59], [-6.83, -0.45, 32.43], [0.25, -6.69, 43.25], [-0.13, -5.18, 41.11], [-1.24, -6.26, 38.95], [0.24, -6.69, 36.75], [-0.13, -5.19, 34.57], [-1.23, -6.25, 32.42], [0.99, -4.11, 43.25], [0.62, -2.6, 41.11], [-0.5, -3.67, 38.95], [0.98, -4.1, 36.74], [0.62, -2.59, 34.58], [-0.47, -3.68, 32.44], [-7.95, -1.52, 43.25], [-8.32, -0.02, 41.11], [0.25, -1.09, 38.95], [-7.96, -1.52, 36.75], [-8.33, -0.01, 34.58], [0.26, -1.1, 32.42], [-2.73, -0.23, 43.25], [1.74, -7.12, 41.11], [0.62, -8.19, 38.95], [-2.74, -0.23, 36.75], [1.75, -7.11, 34.59], [0.65, -8.19, 32.48], [2.86, -6.04, 43.25], [2.48, -4.54, 41.11], [1.37, -5.61, 38.95], [2.85, -6.04, 36.75], [2.48, -4.53, 34.56], [1.37, -5.61, 32.41], [-4.97, -7.98, 43.25], [-5.34, -6.47, 41.11], [3.23, -7.55, 38.95], [-4.98, -7.97, 36.74], [-5.34, -6.47, 34.56], [3.25, -7.55, 32.42]], "largest_force_eV_per_A": 0.011}, "notes_on_the_results": {"warnings": ["BaAgSb's bare levels, and so the dipole, are those of its partly filled plane, and may be far from a real surface's. So may the line-up, where the crystals hardly bond.", "The Fermi level has reached r²SCAN's own valence band, whose carriers hold it back, so the barriers are less sure. The edges are read just behind the relaxed atoms.", "A negative barrier's size isn't reliable, since the edges were corrected after the charge had settled, and the k-mesh misses the band's extremum. It means that there is little or no barrier, and that the other is about the gap."]}, "run_times": ["structure search with the learned potential PET-MAD and D3 (138 atoms): 99 s on 16 vCPUs (Intel Xeon).", "r²SCAN+rVV10 potentials and edges of a bulk crystal in our DFT code (6 atoms): 6 s on 16 vCPUs (AMD EPYC).", "HSE06 band edges of a bulk crystal in our DFT code (6 atoms): 11 s on 16 vCPUs (AMD EPYC).", "r²SCAN+rVV10 relaxation of a slab in our DFT code, 3 runs (60 to 138 atoms): 47 to 451 s each on 16 vCPUs (AMD EPYC).", "r²SCAN+rVV10 single point of a slab in our DFT code (138 atoms): 275 s on 60 vCPUs (Intel Xeon).", "r²SCAN+rVV10 single point of a slab in our DFT code (60 atoms): 468 s on 16 vCPUs (AMD EPYC).", "r²SCAN+rVV10 single point of a slab in our DFT code (78 atoms): 104 s on 16 vCPUs (AMD EPYC)."]}